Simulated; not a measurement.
{"series": "Metals in amorphous TiSi₂O₆", "what_changes": "the metal", "about": "These values are gathered from the members' own records, and the series may have further members that aren't given here. A pair of members is compared in the methods that have both. The methods disagree on it if two put it in opposite orders, each by more than any stated margin, and it's otherwise too close to tell if one is within that margin. Signs are counted likewise. A percentage is null where the mean size is within the margin. Agreement between methods doesn't show that they're right.", "quantities": [{"quantity": "the energy of solution from its own crystal, at the stablest charge with the Fermi level at mid-gap, in eV", "methods_and_checks": ["Plane-wave PAW DFT, at Γ, as means over one to four periodic amorphous cells. The cells were quenched by a learned potential, or built by bond switching with an assumed chemistry and annealed by one, and then relaxed by DFT. r²SCAN found the structures. The other methods are single points at its lowest sites and its one or two highest tops, and may themselves prefer others. DD-PBE0 is PBE0 with 1/ε∞ of exact exchange. The guest is one added atom, and a charge is the whole cell's. No energy of solution was checked against a measurement. Mid-gap is at another absolute energy in each film. A missed site leaves an energy too high, most often for a metal that reacts with the film."], "members": [{"member": "Li", "note": "Its charge is +1. r²SCAN's cells give -3.14 and -3.32.", "r²SCAN": -3.23, "r²SCAN+rVV10": -3.26, "PBEsol": -3.01}, {"member": "Be", "note": "Its charge is +2. r²SCAN's cells give -3.35 and -2.93.", "r²SCAN": -3.14, "r²SCAN+rVV10": -3.16, "PBEsol": -2.84}, {"member": "Na", "note": "Its charge is +1. r²SCAN's cells give -2.97 and -3.22.", "r²SCAN": -3.1, "r²SCAN+rVV10": -3.17, "PBEsol": -2.79}, {"member": "Al", "note": "Its charge is +3. r²SCAN's cells give -3.38 and -2.89. The search found the cell lower at mid-gap at charge +2, which has no value.", "r²SCAN": -3.14, "r²SCAN+rVV10": -3.2, "PBEsol": -2.51}, {"member": "K", "note": "Its charge is +1. r²SCAN's cells give -3.53 and -3.76.", "r²SCAN": -3.65, "r²SCAN+rVV10": -3.81, "PBEsol": -3.31}, {"member": "Ca", "note": "Its charge is +2. r²SCAN's cells give -5.24 and -5.23. Some have doubts on their site or state.", "r²SCAN": -5.23, "r²SCAN+rVV10": -5.39, "PBEsol": -4.79}, {"member": "Sc", "note": "Its charge is +3. r²SCAN's cells give -5.33 and -5.33. Some have doubts on their site or state.", "r²SCAN": -5.33, "r²SCAN+rVV10": -5.45, "PBEsol": -4.8}, {"member": "Ti", "note": "Its charge is +3. r²SCAN's cells give -3.42 and -3.45. The cells are too small for a higher charge, which may be stabler. Some have doubts on their site or state.", "r²SCAN": -3.44, "r²SCAN+rVV10": -3.51, "PBEsol": -2.79}, {"member": "V", "note": "Its charge is +2 in r²SCAN and r²SCAN+rVV10; +3 in PBEsol. r²SCAN's cells give -2.30 and -1.70. The cells are too small for a higher charge, which may be stabler. Some have doubts on their site or state.", "r²SCAN": -2.0, "r²SCAN+rVV10": -2.04, "PBEsol": -0.88}, {"member": "Cr", "note": "Its charge is +2 in r²SCAN and r²SCAN+rVV10; +3 in PBEsol. r²SCAN's cells give -1.45 and -0.91. The cells are too small for a higher charge, which may be stabler. Some have doubts on their site or state.", "PBEsol": 0.03}, {"member": "Mn", "note": "The cells are too small for a higher charge, which may be stabler. Some have doubts on their site or state.", "r²SCAN": -1.74, "r²SCAN+rVV10": -1.81, "PBEsol": -0.32}, {"member": "Fe", "note": "Its charge is +2. r²SCAN's cells give -0.56 and -0.04. Some have doubts on their site or state.", "r²SCAN": -0.3, "r²SCAN+rVV10": -0.34, "PBEsol": 0.83}, {"member": "Co", "note": "Its charge is +2. r²SCAN's cells give -0.08 and 0.22. Some have doubts on their site or state.", "r²SCAN": 0.07, "r²SCAN+rVV10": 0.05, "PBEsol": 1.43}, {"member": "Ni", "note": "Its charge is +2 in r²SCAN and r²SCAN+rVV10; +1 in PBEsol. r²SCAN's cells give 0.26 and 0.44. Some have doubts on their site or state.", "r²SCAN": 0.35, "r²SCAN+rVV10": 0.32, "PBEsol": 1.24}, {"member": "Cu", "note": "Its charge is +1. r²SCAN's cells give 0.25 and 0.22.", "r²SCAN": 0.24, "r²SCAN+rVV10": 0.21, "PBEsol": 0.49}, {"member": "Zn", "note": "Some have doubts on their site or state.", "r²SCAN+rVV10": -0.97, "PBEsol": -0.53}, {"member": "Ga", "note": "Its charge is +1. r²SCAN's cells give -0.41 and -0.64. Some have doubts on their site or state.", "r²SCAN": -0.52, "r²SCAN+rVV10": -0.61, "PBEsol": -0.36}, {"member": "Ge", "note": "Its charge is +2. r²SCAN's cells give -0.25 and -0.51. The cells are too small for a higher charge, which may be stabler.", "r²SCAN": -0.38, "r²SCAN+rVV10": -0.49, "PBEsol": -0.32}, {"member": "Rb", "note": "Its charge is +1. r²SCAN's cells give -3.65 and -3.87.", "r²SCAN": -3.76, "r²SCAN+rVV10": -3.97, "PBEsol": -3.39}, {"member": "Sr", "note": "Its charge is +2. r²SCAN's cells give -5.30 and -5.74. Some have doubts on their site or state.", "r²SCAN": -5.52, "r²SCAN+rVV10": -5.7, "PBEsol": -4.97}, {"member": "Y", "note": "Its charge is +3. r²SCAN's cells give -6.07 and -5.38. Some have doubts on their site or state.", "r²SCAN": -5.72, "r²SCAN+rVV10": -5.87, "PBEsol": -5.14}, {"member": "Nb", "note": "Its charge is +3. r²SCAN's cells give -1.68 and -1.29. The cells are too small for a higher charge, which may be stabler. Some have doubts on their site or state.", "r²SCAN": -1.48, "r²SCAN+rVV10": -1.54, "PBEsol": -1.06}, {"member": "Mo", "note": "Its charge is +2. r²SCAN's cells give 0.22 and 1.48. The cells are too small for a higher charge, which may be stabler. Some have doubts on their site or state.", "r²SCAN": 0.85, "r²SCAN+rVV10": 0.8, "PBEsol": 1.44}, {"member": "Ru", "note": "Its charge is +2. r²SCAN's cells give 1.57 and 2.65. The cells are too small for a higher charge, which may be stabler.", "r²SCAN": 2.11, "PBEsol": 2.72}, {"member": "Rh", "note": "Its charge is +1. r²SCAN's cells give 1.67 and 1.89. Some have doubts on their site or state.", "r²SCAN": 1.78, "r²SCAN+rVV10": 1.81, "PBEsol": 2.5}, {"member": "Pd", "note": "Its charge is +1. r²SCAN's cells give 1.26 and 1.32. Some have doubts on their site or state.", "r²SCAN": 1.29, "r²SCAN+rVV10": 1.29, "PBEsol": 1.85}, {"member": "Ag", "note": "Its charge is +1. r²SCAN's cells give 0.42 and 0.22.", "r²SCAN": 0.32, "r²SCAN+rVV10": 0.26}, {"member": "Cd", "note": "Its charge is +2. r²SCAN's cells give -0.79 and -0.60. Some have doubts on their site or state.", "r²SCAN": -0.7, "r²SCAN+rVV10": -0.78, "PBEsol": -0.25}, {"member": "In", "note": "Its charge is +1. r²SCAN's cells give -0.77 and -1.09.", "r²SCAN": -0.93, "r²SCAN+rVV10": -1.04, "PBEsol": -0.63}, {"member": "Sn", "note": "Its charge is +2. r²SCAN's cells give -0.63 and -0.74. Some have doubts on their site or state.", "r²SCAN": -0.68, "PBEsol": -0.38}, {"member": "Sb", "note": "Its charge is +3. r²SCAN's cells give 0.49 and 0.33. The cells are too small for a higher charge, which may be stabler. The search found the cell lower at mid-gap at charge +2, which has no value.", "r²SCAN": 0.41, "r²SCAN+rVV10": 0.24, "PBEsol": 0.59}, {"member": "Cs", "note": "Its charge is +1. r²SCAN's cells give -3.72 and -4.06.", "r²SCAN": -3.89, "r²SCAN+rVV10": -4.18, "PBEsol": -3.52}, {"member": "Ba", "note": "Its charge is +2. r²SCAN's cells give -5.60 and -6.20. Some have doubts on their site or state.", "r²SCAN": -5.9, "r²SCAN+rVV10": -6.12, "PBEsol": -5.29}, {"member": "La", "note": "Its charge is +3. r²SCAN's cells give -6.25 and -6.13. Some have doubts on their site or state.", "r²SCAN": -6.19, "r²SCAN+rVV10": -6.37, "PBEsol": -5.46}, {"member": "W", "note": "Its charge is +2. r²SCAN's cells give 0.73 and 2.40. The cells are too small for a higher charge, which may be stabler. Some have doubts on their site or state.", "r²SCAN": 1.57, "r²SCAN+rVV10": 1.52, "PBEsol": 1.55}, {"member": "Re", "note": "Its charge is +2. r²SCAN's cells give 1.65 and 3.34. The cells are too small for a higher charge, which may be stabler.", "r²SCAN": 2.49, "r²SCAN+rVV10": 2.51, "PBEsol": 2.98}, {"member": "Os", "note": "Its charge is +2. r²SCAN's cells give 2.61 and 3.60. The cells are too small for a higher charge, which may be stabler.", "r²SCAN": 3.11, "r²SCAN+rVV10": 3.14, "PBEsol": 3.53}, {"member": "Ir", "note": "Its charge is +1. r²SCAN's cells give 3.00 and 3.12.", "r²SCAN": 3.06, "r²SCAN+rVV10": 3.08, "PBEsol": 3.19}, {"member": "Pt", "r²SCAN": 2.16, "r²SCAN+rVV10": 2.2, "PBEsol": 2.37}, {"member": "Au", "PBEsol": 1.4}, {"member": "Tl", "note": "Its charge is +1. r²SCAN's cells give -1.32 and -1.54.", "r²SCAN": -1.43, "r²SCAN+rVV10": -1.54, "PBEsol": -1.05}, {"member": "Pb", "note": "Its charge is +2. r²SCAN's cells give -0.98 and -1.24. Some have doubts on their site or state.", "r²SCAN": -1.11, "r²SCAN+rVV10": -1.23, "PBEsol": -0.69}, {"member": "Bi", "note": "Its charge is +3. r²SCAN's cells give 0.48 and 0.26. The cells are too small for a higher charge, which may be stabler. The search found the cell lower at mid-gap at charge +2, which has no value. Some have doubts on their site or state.", "r²SCAN": 0.37, "r²SCAN+rVV10": 0.17}]}, {"quantity": "the energy of solution from the free atom, at the stablest charge with the Fermi level at mid-gap, in eV", "methods_and_checks": ["Plane-wave PAW DFT, at Γ, as means over one to four periodic amorphous cells. The cells were quenched by a learned potential, or built by bond switching with an assumed chemistry and annealed by one, and then relaxed by DFT. r²SCAN found the structures. The other methods are single points at its lowest sites and its one or two highest tops, and may themselves prefer others. DD-PBE0 is PBE0 with 1/ε∞ of exact exchange. The guest is one added atom, and a charge is the whole cell's. No energy of solution was checked against a measurement. Mid-gap is at another absolute energy in each film. A missed site leaves an energy too high, most often for a metal that reacts with the film."], "members": [{"member": "Li", "note": "Its charge is +1. r²SCAN's cells give -4.72 and -4.90.", "r²SCAN": -4.81, "r²SCAN+rVV10": -4.89, "PBEsol": -4.69, "HSE06": -4.86, "DD-PBE0": -5.04}, {"member": "Be", "note": "Its charge is +2. r²SCAN's cells give -7.15 and -6.73.", "r²SCAN": -6.94, "r²SCAN+rVV10": -7.04, "PBEsol": -6.82, "HSE06": -7.09, "DD-PBE0": -7.44}, {"member": "Na", "note": "Its charge is +1. r²SCAN's cells give -4.05 and -4.30.", "r²SCAN": -4.17, "r²SCAN+rVV10": -4.31, "PBEsol": -3.94, "HSE06": -4.1, "DD-PBE0": -4.29}, {"member": "Al", "note": "Its charge is +3. r²SCAN's cells give -6.97 and -6.48. The search found the cell lower at mid-gap at charge +2, which has no value.", "r²SCAN": -6.73, "r²SCAN+rVV10": -6.94, "PBEsol": -6.32, "HSE06": -6.72, "DD-PBE0": -7.21}, {"member": "K", "note": "Its charge is +1. r²SCAN's cells give -4.38 and -4.61.", "r²SCAN": -4.49, "r²SCAN+rVV10": -4.73, "PBEsol": -4.24, "HSE06": -4.33, "DD-PBE0": -4.54}, {"member": "Ca", "note": "Its charge is +2. r²SCAN's cells give -7.34 and -7.33. Some have doubts on their site or state.", "r²SCAN": -7.34, "r²SCAN+rVV10": -7.62, "PBEsol": -6.89, "HSE06": -6.98, "DD-PBE0": -7.33}, {"member": "Sc", "note": "Its charge is +3. r²SCAN's cells give -9.34 and -9.34. Some have doubts on their site or state.", "r²SCAN": -9.34, "r²SCAN+rVV10": -9.64, "PBEsol": -9.33, "HSE06": -9.14, "DD-PBE0": -9.57}, {"member": "Ti", "note": "Its charge is +3. r²SCAN's cells give -8.06 and -8.10. The cells are too small for a higher charge, which may be stabler. Some have doubts on their site or state.", "r²SCAN": -8.08, "r²SCAN+rVV10": -8.39, "PBEsol": -8.62, "HSE06": -7.99, "DD-PBE0": -8.25}, {"member": "V", "note": "Its charge is +2 in r²SCAN and r²SCAN+rVV10; +3 in PBEsol, HSE06 and DD-PBE0. r²SCAN's cells give -6.95 and -6.35. The cells are too small for a higher charge, which may be stabler. Some have doubts on their site or state.", "r²SCAN": -6.65, "r²SCAN+rVV10": -6.95, "PBEsol": -6.85, "HSE06": -6.42, "DD-PBE0": -6.77}, {"member": "Cr", "note": "The cells are too small for a higher charge, which may be stabler. Some have doubts on their site or state.", "r²SCAN": -4.67, "r²SCAN+rVV10": -4.96, "PBEsol": -4.72, "HSE06": -4.55, "DD-PBE0": -4.97}, {"member": "Mn", "note": "Its charge is +2. r²SCAN's cells give -5.16 and -4.77. The cells are too small for a higher charge, which may be stabler. Some have doubts on their site or state.", "r²SCAN": -4.96, "r²SCAN+rVV10": -5.26, "PBEsol": -4.87, "HSE06": -4.71, "DD-PBE0": -5.08}, {"member": "Fe", "note": "Its charge is +2. r²SCAN's cells give -5.19 and -4.66. Some have doubts on their site or state.", "r²SCAN": -4.92, "r²SCAN+rVV10": -5.22, "PBEsol": -4.83, "HSE06": -4.72, "DD-PBE0": -5.07}, {"member": "Co", "note": "Its charge is +2. r²SCAN's cells give -4.70 and -4.41. Some have doubts on their site or state.", "r²SCAN": -4.55, "r²SCAN+rVV10": -4.84, "HSE06": -4.34, "DD-PBE0": -4.66}, {"member": "Ni", "note": "Its charge is +2 in r²SCAN, r²SCAN+rVV10, HSE06 and DD-PBE0; +1 in PBEsol. r²SCAN's cells give -4.33 and -4.15. Some have doubts on their site or state.", "r²SCAN": -4.24, "r²SCAN+rVV10": -4.52, "PBEsol": -4.22, "HSE06": -3.95, "DD-PBE0": -4.32}, {"member": "Cu", "note": "Its charge is +1. r²SCAN's cells give -3.64 and -3.68.", "r²SCAN": -3.66, "r²SCAN+rVV10": -3.93, "PBEsol": -3.59, "HSE06": -3.19, "DD-PBE0": -3.36}, {"member": "Zn", "note": "Some have doubts on their site or state.", "r²SCAN": -2.38, "r²SCAN+rVV10": -2.66, "PBEsol": -2.11, "HSE06": -2.28, "DD-PBE0": -2.75}, {"member": "Ga", "note": "Its charge is +1 in r²SCAN, r²SCAN+rVV10, PBEsol and HSE06; +3 in DD-PBE0. r²SCAN's cells give -3.24 and -3.48. Some have doubts on their site or state.", "r²SCAN": -3.36, "r²SCAN+rVV10": -3.64, "PBEsol": -3.43, "HSE06": -3.26}, {"member": "Ge", "note": "The cells are too small for a higher charge, which may be stabler.", "r²SCAN": -4.26, "r²SCAN+rVV10": -4.55, "PBEsol": -4.47, "HSE06": -4.26, "DD-PBE0": -4.5}, {"member": "Rb", "note": "Its charge is +1. r²SCAN's cells give -4.40 and -4.61.", "r²SCAN": -4.5, "r²SCAN+rVV10": -4.79, "PBEsol": -4.22, "HSE06": -4.31, "DD-PBE0": -4.51}, {"member": "Sr", "note": "Its charge is +2. r²SCAN's cells give -7.13 and -7.57. Some have doubts on their site or state.", "r²SCAN": -7.35, "r²SCAN+rVV10": -7.68, "PBEsol": -6.78, "HSE06": -7.05, "DD-PBE0": -7.46}, {"member": "Y", "note": "Its charge is +3. r²SCAN's cells give -10.18 and -9.49. Some have doubts on their site or state.", "r²SCAN": -9.83, "r²SCAN+rVV10": -10.2, "PBEsol": -9.75, "HSE06": -9.83, "DD-PBE0": -10.41}, {"member": "Nb", "note": "Its charge is +3. r²SCAN's cells give -8.10 and -7.71. The cells are too small for a higher charge, which may be stabler. Some have doubts on their site or state.", "r²SCAN": -7.9, "r²SCAN+rVV10": -8.3, "PBEsol": -8.76, "HSE06": -7.86, "DD-PBE0": -8.15}, {"member": "Mo", "note": "Its charge is +2 in r²SCAN, r²SCAN+rVV10 and PBEsol; +3 in HSE06 and DD-PBE0. r²SCAN's cells give -5.40 and -4.14. The cells are too small for a higher charge, which may be stabler. Some have doubts on their site or state.", "r²SCAN": -4.77, "r²SCAN+rVV10": -5.19, "PBEsol": -5.67, "HSE06": -4.6, "DD-PBE0": -4.91}, {"member": "Ru", "note": "Its charge is +2. r²SCAN's cells give -4.71 and -3.63. The cells are too small for a higher charge, which may be stabler.", "r²SCAN": -4.17, "r²SCAN+rVV10": -4.55, "PBEsol": -5.04, "HSE06": -3.7, "DD-PBE0": -3.71}, {"member": "Rh", "note": "Its charge is +1. r²SCAN's cells give -3.73 and -3.51. Some have doubts on their site or state.", "r²SCAN": -3.62, "r²SCAN+rVV10": -3.98, "PBEsol": -4.17, "HSE06": -3.12, "DD-PBE0": -3.12}, {"member": "Pd", "note": "Its charge is +1. r²SCAN's cells give -2.83 and -2.77. Some have doubts on their site or state.", "r²SCAN": -2.8, "r²SCAN+rVV10": -3.15, "PBEsol": -2.59, "HSE06": -2.18, "DD-PBE0": -2.4}, {"member": "Ag", "note": "Its charge is +1. r²SCAN's cells give -2.45 and -2.65.", "r²SCAN": -2.55, "r²SCAN+rVV10": -2.91, "PBEsol": -2.3, "HSE06": -2.14, "DD-PBE0": -2.38}, {"member": "Cd", "note": "Some have doubts on their site or state.", "r²SCAN": -1.77, "r²SCAN+rVV10": -2.11, "PBEsol": -1.44, "HSE06": -1.58, "DD-PBE0": -2.05}, {"member": "In", "r²SCAN": -3.32, "r²SCAN+rVV10": -3.69, "PBEsol": -3.35, "HSE06": -3.15, "DD-PBE0": -3.28}, {"member": "Sn", "note": "Its charge is +2. r²SCAN's cells give -3.75 and -3.87. Some have doubts on their site or state.", "r²SCAN": -3.81, "r²SCAN+rVV10": -4.18, "PBEsol": -3.94, "HSE06": -3.8, "DD-PBE0": -4.04}, {"member": "Sb", "note": "The cells are too small for a higher charge, which may be stabler. The search found the cell lower at mid-gap at charge +2, which has no value.", "r²SCAN": -2.13, "r²SCAN+rVV10": -2.55, "PBEsol": -2.51, "HSE06": -2.13, "DD-PBE0": -2.41}, {"member": "Cs", "note": "Its charge is +1. r²SCAN's cells give -4.40 and -4.73.", "r²SCAN": -4.56, "r²SCAN+rVV10": -4.95, "PBEsol": -4.3, "HSE06": -4.31, "DD-PBE0": -4.54}, {"member": "Ba", "note": "Its charge is +2. r²SCAN's cells give -7.61 and -8.21. Some have doubts on their site or state.", "r²SCAN": -7.91, "r²SCAN+rVV10": -8.32, "PBEsol": -7.4, "HSE06": -7.61, "DD-PBE0": -8.06}, {"member": "La", "note": "Its charge is +3. r²SCAN's cells give -10.18 and -10.06. Some have doubts on their site or state.", "r²SCAN": -10.12, "r²SCAN+rVV10": -10.58, "PBEsol": -10.21, "HSE06": -10.15, "DD-PBE0": -10.67}, {"member": "W", "note": "Its charge is +2 in r²SCAN, r²SCAN+rVV10, PBEsol and HSE06; +3 in DD-PBE0. r²SCAN's cells give -7.20 and -5.52. The cells are too small for a higher charge, which may be stabler. Some have doubts on their site or state.", "r²SCAN": -6.36, "r²SCAN+rVV10": -6.84, "PBEsol": -7.59, "HSE06": -5.99, "DD-PBE0": -6.23}, {"member": "Re", "note": "Its charge is +2. r²SCAN's cells give -5.85 and -4.16. The cells are too small for a higher charge, which may be stabler.", "r²SCAN": -5.01, "r²SCAN+rVV10": -5.45, "PBEsol": -5.81, "HSE06": -4.54, "DD-PBE0": -4.66}, {"member": "Os", "note": "Its charge is +2. r²SCAN's cells give -5.48 and -4.48. The cells are too small for a higher charge, which may be stabler.", "r²SCAN": -4.98, "r²SCAN+rVV10": -5.42, "PBEsol": -5.94, "HSE06": -4.52, "DD-PBE0": -4.55}, {"member": "Ir", "note": "Its charge is +1 in r²SCAN, r²SCAN+rVV10 and PBEsol; +2 in HSE06 and DD-PBE0. r²SCAN's cells give -4.10 and -3.98. Some have doubts on their site or state.", "r²SCAN": -4.04, "r²SCAN+rVV10": -4.5, "PBEsol": -5.18, "HSE06": -3.56, "DD-PBE0": -3.8}, {"member": "Pt", "note": "Some have doubts on their site or state.", "r²SCAN": -3.5, "r²SCAN+rVV10": -3.9, "PBEsol": -4.04, "HSE06": -2.72, "DD-PBE0": -2.81}, {"member": "Au", "r²SCAN": -2.25, "r²SCAN+rVV10": -2.64, "PBEsol": -2.33, "HSE06": -1.76, "DD-PBE0": -1.89}, {"member": "Tl", "note": "Its charge is +1. r²SCAN's cells give -3.40 and -3.62.", "r²SCAN": -3.51, "r²SCAN+rVV10": -3.89, "PBEsol": -3.43, "HSE06": -3.29, "DD-PBE0": -3.43}, {"member": "Pb", "note": "Its charge is +2. r²SCAN's cells give -3.80 and -4.06. Some have doubts on their site or state.", "r²SCAN": -3.93, "r²SCAN+rVV10": -4.33, "PBEsol": -4.04, "HSE06": -3.87, "DD-PBE0": -4.13}, {"member": "Bi", "note": "Its charge is +3. r²SCAN's cells give -1.80 and -2.02. The cells are too small for a higher charge, which may be stabler. The search found the cell lower at mid-gap at charge +2, which has no value. Some have doubts on their site or state.", "r²SCAN": -1.91, "r²SCAN+rVV10": -2.37, "PBEsol": -2.34, "HSE06": -1.9, "DD-PBE0": -2.13}]}]}